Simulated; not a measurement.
{"formula": "K6EuI8", "space_group": "Fm-3m", "property": "Bader charges", "method": {"name": "r²SCAN+rVV10, with Bader's analysis of the density", "program": "our DFT code", "known_error": "In our tests on over 100 crystals, our DFT code's and VASP's mean charges of an element differed by 0.01 e in the median, and by about 0.3 e at most, in perchlorates, where our DFT code's match a calculation with all the electrons."}, "notes": ["A Bader charge is not an oxidation state: in a salt it's usually smaller, and in an alloy it also counts how the atoms share the space.", "Our own script averages the atoms' charges, and gives any maximum of the density on a bond between two like atoms of a non-metal or metalloid to those atoms.", "The values leave out spin–orbit coupling.", "The remaining notes are on the crystal's structure and ground state.", "r²SCAN can make the volume of a compound of divalent Eu 5% too small.", "r²SCAN puts europium's filled 4f states too high, so the real gap may be much wider than r²SCAN's.", "With spin–orbit coupling a gap in r²SCAN+rVV10 is usually too narrow, so it needn't be nearer the real one than the gap without.", "r²SCAN+rVV10 can choose the wrong magnetic order, or give one to a crystal that really has none."], "caution": "The crystal's structure or ground state is in some doubt; see the notes after the results.", "structure": {"cell": {"a": 13.953}, "sites": [["K", "24d", 0, 0.25, 0.25], ["Eu", "4a", 0, 0, 0], ["I", "8c", 0.25, 0.25, 0.25], ["I", "24e", 0.2338, 0, 0]], "relaxed_in": "r²SCAN+rVV10", "starting_structure": "a guess, made by putting other elements into another crystal's structure, and relaxing or resizing it with learned potentials"}, "values": {"mean_charges_e": {"K": 0.83, "Eu": 1.47, "I": -0.81}, "mean_basin_volumes_Å3": {"K": 22.9, "Eu": 22.5, "I": 60.3}}, "ground_state": {"method": "r²SCAN+rVV10", "program": "our DFT code", "energy_above_hull_meV_per_atom": 8, "magnetic_order": "ferromagnetic", "kind_of_order_is_decided_in_this_method": false}, "notes_on_the_results": {"notes": ["The basins leave out 5% of the cell, where the density is under 0.001 electrons per bohr³.", "The remaining notes are on the crystal's structure and ground state.", "The magnetic order is undecided, since the lowest states are too close to rank with confidence. The spins lie 9.9 Å or more apart and hardly couple, so they would be paramagnetic at all but the lowest temperatures."]}, "run_times": {"this_property": ["Our DFT code, r²SCAN+rVV10 single point with Bader charges (15 atoms, 4×4×4 k-mesh, spin-polarised): 66 s on 16 vCPUs (Intel Xeon)."]}}